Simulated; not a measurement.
{"formula": "Cs2ZrCl8", "space_group": "C2/m", "property": "effective masses", "method": {"name": "r²SCAN+rVV10 without spin–orbit coupling or phonons, as the bare bands' conductivity masses, averaged over each edge's carriers at 300 K", "program": "The DFT code and BoltzTraP2 26.3.1", "known_error": "We have no test on bands as narrow as its holes', whose masses depend strongly on the functional, and whose real carriers often hop as small polarons, while in our tests the electrons' masses of 12 semiconductors were 8% off HSE06's."}, "notes": ["A carrier's mass is the harmonic mean over directions.", "The distance to the next band is the least at one k-point, among the states within 0.1 eV of the edge.", "Values are capped at 50 mₑ. A heavier mass is only rough, and the interpolation's noise can make it far too light.", "Coordinates of k are in the reciprocal axes of the conventional cell.", "The remaining notes are on the crystal's structure and ground state.", "The gap of a halide in r²SCAN+rVV10 is typically 25 to 35% too narrow, by our tests."], "caution": "The crystal's structure or ground state is in some doubt; see the notes after the results.", "structure": {"cell": {"a": 16.668, "b": 7.099, "c": 8.647, "beta": 135.23}, "sites": [["Cs", "4i", 0.2649, 0, 0.7903], ["Zr", "2a", 0, 0, 0], ["Cl", "4i", 0.1661, 0, 0.0439], ["Cl", "4i", 0.4136, 0, 0.3763], ["Cl", "8j", 0.0878, 0.2445, 0.2815]], "relaxed_in": "r²SCAN+rVV10", "starting_structure": "a guess, made by putting other elements into a known structure and scaling its cell"}, "values": {"electron_mass_mₑ": 1.4, "electron_masses_by_direction_mₑ": {"at 15° from the normal to the bc plane": 0.48, "along b": "over 50", "at 15° from c": "over 50"}, "electron_density_of_states_mass_mₑ": 9.3, "effective_density_of_conduction_states_at_300_K_per_cm3": 7.1e+20, "conduction_bottom_at": "zone-boundary point k = (1, 0, −0.5)", "distance_to_the_next_conduction_band_eV": 0.84, "hole_mass_mₑ": 3.4, "hole_masses_by_direction_mₑ": {"along b": 1.6, "at 13° from the normal to the bc plane": 4.7, "at 13° from c": 16}, "hole_density_of_states_mass_mₑ": 4.5, "effective_density_of_valence_states_at_300_K_per_cm3": 2.4e+20, "valence_top_at": "zone-boundary point k = (1, 0, 0)", "distance_to_the_next_valence_band_eV": 0.02}, "ground_state": {"method": "r²SCAN+rVV10", "program": "dft", "energy_above_hull_meV_per_atom": 50, "magnetic_order": "none"}, "notes_on_the_results": {"notes": ["Electrons, whose edge lies at the zone-boundary point k = (1, 0, −0.5): 0.48 mₑ at 15° from the normal to the bc plane, 150 along b and 530 at 15° from c, with a harmonic mean of 1.44. Their density-of-states mass, with all bands and valleys, is 9.28 mₑ. At the edge's own wavevector, the next band lies 1.01 eV higher. Among the states within 0.1 eV of the edge, that vertical distance falls to about 0.84 eV.", "The remaining notes are on the crystal's structure and ground state.", "The crystal's relaxation moved far from the starting structure."]}, "run_times": {"this_property": ["r²SCAN+rVV10 single point with band energies, 5 runs (11 atoms, 30 k-points): from 9 s (bands at 46 k-points) to 18 s (bands at 289 k-points) on 16 vCPUs, summing to 66 s.", "r²SCAN+rVV10 single point with band energies (11 atoms, 30 k-points, bands at 1 k-point): 11 s on 4 vCPUs (Intel Xeon).", "BoltzTraP2, band interpolation and Boltzmann transport (11 atoms, 8 bands, 568 irreducible k-points): 11 s on 4 vCPUs (Intel Xeon).", "Together these used 19 vCPU-minutes."]}}